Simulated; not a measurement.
{"formula": "Ni6GaGe", "space_group": "Fm-3m", "property": "magnetic ground state among collinear orders", "method": {"name": "r²SCAN", "program": "dft", "known_error": "On metals of V to Ni other than oxides and halides in our tests, it told rightly whether a magnet has a net moment or is an antiferromagnet in 82 of 96, made strong magnets' net moments 14% too large on average, and gave moments to 13 of 22 that have no magnetic order. Its competing phases and elements may have used any of our builds. Put on one zero, their energies agreed within 0.13 meV per atom in nine of ten, but about one magnetic run in fifty ended in another state."}, "notes": ["The moments are spins alone, and a site's is that within a sphere whose radius is about 0.4 of its atom's shortest bond.", "Moments that are too large can reverse the polarisation's sign, as they do in iron.", "In our tests r²SCAN made most magnetic metals' net moments too large, a few by over half. A weak moment can be several times too large, and even a large one may not be real."], "caution": "Some of these results are doubtful; see the notes after them.", "values": {"magnetic_order": "ferromagnetic", "kind_of_order_is_decided_in_this_method": true, "net_moment_μB_per_formula_unit": 1.28, "magnetisation_T": 0.17, "site_moments_μB": {"Ni": 0.26}, "spin_polarisation_at_fermi_level_percent": -70, "list_of_orders": [{"order": "parallel spins", "energy_meV_per_magnetic_atom": 0}, {"order": "spins opposed in half of the Ni–Ni pairs at 4.33 Å (0.2 μB on only half of the Ni)", "energy_meV_per_magnetic_atom": 11.0}, {"order": "no moments", "energy_meV_per_magnetic_atom": 13.4}]}, "structure": {"cell": {"a": 7.07}, "sites": [["Ni", "24d", 0, 0.25, 0.25], ["Ga", "4a", 0, 0, 0], ["Ge", "4b", 0.5, 0.5, 0.5]], "relaxed_in": "r²SCAN", "starting_structure": "a guess, made by putting other elements into another crystal's structure, and relaxing or resizing it with learned potentials"}, "ground_state": {"method": "r²SCAN", "program": "dft", "energy_above_hull_meV_per_atom": 1}, "notes_on_the_results": {"notes": ["By their coarse meshes of k-points, the list's energies can be several meV off.", "The polarisation is averaged over about 0.1 eV, and is negative since it favours the minority spin.", "DFT often gives a metal weak moments that the real one lacks, so this one's may not be real.", "This is the lowest state found from eight collinear starts. The list's distances and energies, per Ni, are from rougher runs with fewer k-points, on the structure relaxed from parallel spins. With the two compared states relaxed and with the full k-points, the best other state lies 10.4 meV per Ni higher."]}}